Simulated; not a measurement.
{"material": "I4/mmm Ba₂ZnN₂(001) on Pnma Sb₂S₃(100)", "family": "junctions of semiconductors and insulators", "design": {"substrate": "Sb2S3", "film": "Ba2ZnN2", "fit": 1}, "method": "One abrupt interface between two stoichiometric slabs in vacuum, at 0 K, with the film strained to the substrate. Each crystal was relaxed beforehand in r²SCAN+rVV10 in VASP. The learned potential PET-MAD ranked its faces and endings, and with D3 chose the arrangement, and but for a ferromagnet set the film's thinning and inner displacements and each slab's far face, which DFT holds as they are. r²SCAN+rVV10 in our DFT code (PAW, 480 eV, dipole correction) relaxed up to 6 Å on each side of the interface, and the same atoms of each slab alone, for up to three pairs of endings. The values are those of the pair with the highest work of separation less what its two cuts cost in the potential. Band edges are those of the unstrained bulk crystals in HSE06, plus any spin–orbit shift from r²SCAN in VASP, lined up by the atoms' potentials in each slab's middle, and followed to the interface along any field there.", "check_against_measurements": {"summary": "The valence offsets were compared with published measurements on 103 pairs, whatever face was measured, and the conduction offsets on 40, many of them derived from measured gaps. They were 0.91 and 0.93 eV off (root mean square). Half of the valence offsets were within 0.38 eV, but 19 missed by over 1 eV, and the worst by 3.9 eV. Sorted afterwards, those with a face that is said to be made neutral by a partly filled plane, or with a warning of a field, did no better than predicting no change, and those with a gap of over 6 eV were about 1.2 eV off. The work and the dipole are unchecked. About a fifth of the library was added after this comparison: most of its magnets, ordered alloys and semimetals, every crystal of over 24 atoms, and those with Pr, Nd or a noble gas.", "properties": {"valence offset": {"bar": "missed, with a mean error in a change of 0.92 eV, against a bar of 0.35 and 1.76 for predicting no change", "least_change_taken_as_resolved": "0.95 eV"}, "conduction offset": {"bar": "missed, with a mean error in a change of 0.70 eV, against a bar of 0.35 and 1.42 for predicting no change", "least_change_taken_as_resolved": "0.95 eV"}}}, "known_limit": "Our DFT code often warns that a k-mesh, which is shifted off Γ, lacks the crystal's symmetry. For 107 bulk crystals with that warning, the HSE06 gaps were within 0.1 eV of VASP's. Its effect on the slabs is untested.", "warnings": ["Nothing tests whether the two crystals would react, or whether this interface could be grown. Other faces, endings or oxygen contents can give very different values."], "caution": "Some of these results are doubtful; see the notes after them.", "substrate": {"formula": "Sb2S3", "space_group": "Pnma", "lattice_lengths_A": [11.443, 3.839, 11.22], "face": "(100)", "cells_in_the_ending": 1, "outer_planes_before_relaxing": "S, SbS at 0.8 Å, SbS at 1.9 Å, SbS at 2.8 Å", "hse06_gap_eV": 1.78, "spin_orbit_coupling_included": true, "bare_ionisation_energy_eV": 5.79, "bare_electron_affinity_eV": 4.0}, "film": {"formula": "Ba2ZnN2", "space_group": "I4/mmm", "lattice_lengths_A": [4.146, 4.146, 12.914], "face": "(001)", "cells_in_the_ending": 1, "outer_planes_before_relaxing": "BaN, Zn at 2.0 Å", "hse06_gap_eV": 1.18, "spin_orbit_coupling_included": true, "bare_ionisation_energy_eV": 2.22, "bare_electron_affinity_eV": 1.04}, "fit": "8 cells of Ba₂ZnN₂(001) on 3 of Sb₂S₃(100), with [110] along [001], in 129.2 Å² and 280 atoms; the film is strained by −1.8% and −4.3% in the plane and +2.8% along its normal", "values": {"valence_offset_eV": 1.14, "conduction_offset_eV": 0.54, "work_of_separation_J_per_m2": 0.64, "shortest_distance_across_A": 3.2, "interface_dipole_eV": -2.43, "alignment": "staggered (type II), with the lower conduction edge in Sb₂S₃ and the higher valence edge in Ba₂ZnN₂"}, "standard_errors": {"valence_offset_eV": 0.2, "conduction_offset_eV": 0.2}, "definitions": {"valence_offset_eV": "The film's valence edge less the substrate's.", "conduction_offset_eV": "The film's conduction edge less the substrate's.", "work_of_separation_J_per_m2": "The energy to part the interface into two relaxed slabs, with the film still strained.", "shortest_distance_across_A": "The shortest distance between an atom of the substrate and one of the film.", "interface_dipole_eV": "How far joining raises the film's levels against the substrate's, from where a common vacuum level puts them.", "standard_errors": "Rough allowances for tied endings, a field in a slab or charge in r²SCAN's bands. They aren't statistical, and leave out the method's own error."}, "search": ["the learned potential PET-MAD, with D3's dispersion, relaxed 32 placings, and has a work of separation of 0.70 J/m² for this one", "Sb₂S₃ ends, before relaxing and in one cell of its face, in S, SbS at 0.8 Å, SbS at 1.9 Å, SbS at 2.8 Å", "Ba₂ZnN₂ ends, before relaxing and in one cell of its face, in BaN, Zn at 2.0 Å"], "other_endings": [], "bonding": "shortest distance across 3.20 Å (Ba–S, the film's atom first); contacts within 1.17 times their covalent radii and 0.7 Å of both atoms' shortest: Ba–S 8.5 per nm² at 3.20–3.57 Å, Ba–Sb 2.3 per nm² at 3.65–3.82 Å", "structure": {"cell_A": [[0.0, 11.22, 0.0], [-11.517, 0.0, 0.0], [0.0, 0.0, 64.0]], "symbols": "S Sb S S Sb Sb S S Sb S S Sb S S Sb Sb S S Sb S S Sb S S Sb Sb S S Sb S S Sb S S Sb Sb S S Sb S S Sb S S Sb Sb S S Sb S S Sb S S Sb Sb S S Sb S S Sb S S Sb Sb S S Sb S S Sb S S Sb Sb S S Sb S S Sb S S Sb Sb S S Sb S S Sb S S Sb Sb S S Sb S S Sb S S Sb Sb S S Sb S S Sb S S Sb Sb S S Sb S Ba N Zn N Ba Ba N Zn N Ba Ba N Zn N Ba Ba N Zn N Ba Ba N Zn N Ba Ba N Zn N Ba Ba N Zn N Ba Ba N Zn N Ba Ba N Zn N Ba Ba N Zn N Ba Ba N Zn N Ba Ba N Zn N Ba Ba N Zn N Ba Ba N Zn N Ba Ba N Zn N Ba Ba N Zn N Ba Ba N Zn N Ba Ba N Zn N Ba Ba N Zn N Ba Ba N Zn N Ba Ba N Zn N Ba Ba N Zn N Ba Ba N Zn N Ba Ba N Zn N Ba Ba N Zn N Ba Ba N Zn N Ba Ba N Zn N Ba Ba N Zn N Ba Ba N Zn N Ba Ba N Zn N Ba Ba N Zn N Ba Ba N Zn N Ba", "substrate_atoms": 120, "positions_from_the_learned_potential_A": [[-6.73, 2.08, 7.63], [-4.81, 0.43, 8.32], [-4.81, 4.95, 8.37], [-6.72, 9.77, 9.44], [-6.73, 3.83, 9.56], [-4.8, 7.6, 10.3], [-4.8, 1.31, 10.59], [-6.72, 6.25, 11.34], [-6.73, 10.8, 11.68], [-4.8, 9.02, 12.36], [-6.72, 3.47, 13.36], [-4.8, 5.22, 14.01], [-4.8, 0.68, 14.28], [-6.72, 6.98, 15.13], [-6.72, 1.95, 15.38], [-4.8, 9.27, 16.03], [-4.8, 4.24, 16.28], [-6.72, 10.54, 17.12], [-6.72, 6.0, 17.4], [-4.8, 7.75, 18.05], [-6.72, 2.14, 19.08], [-4.8, 0.39, 19.73], [-4.8, 4.93, 20.0], [-6.72, 9.85, 20.85], [-6.72, 3.66, 21.1], [-4.8, 7.56, 21.75], [-4.8, 1.37, 22.0], [-6.72, 6.29, 22.85], [-6.72, 10.83, 23.12], [-4.8, 9.08, 23.77], [-6.71, 3.49, 24.79], [-4.75, 5.31, 25.33], [-4.78, 0.74, 25.84], [-6.7, 7.05, 26.44], [-6.71, 2.05, 26.83], [-4.77, 9.55, 27.54], [-4.8, 4.31, 27.69], [-6.72, 10.63, 28.71], [-6.69, 5.98, 28.62], [-4.77, 7.71, 29.39], [-2.89, 2.08, 7.63], [-0.97, 0.43, 8.32], [-0.97, 4.95, 8.37], [-2.88, 9.77, 9.44], [-2.89, 3.83, 9.56], [-0.96, 7.6, 10.3], [-0.96, 1.31, 10.59], [-2.88, 6.25, 11.34], [-2.89, 10.8, 11.68], [-0.97, 9.02, 12.36], [-2.88, 3.47, 13.36], [-0.96, 5.22, 14.01], [-0.96, 0.68, 14.28], [-2.88, 6.98, 15.13], [-2.88, 1.95, 15.38], [-0.96, 9.27, 16.03], [-0.96, 4.24, 16.28], [-2.88, 10.54, 17.12], [-2.88, 6.0, 17.4], [-0.96, 7.75, 18.05], [-2.88, 2.14, 19.08], [-0.96, 0.39, 19.73], [-0.96, 4.93, 20.0], [-2.88, 9.85, 20.85], [-2.88, 3.66, 21.1], [-0.96, 7.56, 21.75], [-0.96, 1.37, 22.0], [-2.88, 6.29, 22.85], [-2.88, 10.83, 23.12], [-0.96, 9.08, 23.77], [-2.87, 3.49, 24.8], [-0.94, 5.32, 25.35], [-0.96, 0.75, 25.85], [-2.86, 6.99, 26.47], [-2.87, 2.11, 26.86], [-0.99, 9.59, 27.56], [-0.92, 4.31, 27.67], [-2.88, 10.7, 28.85], [-2.84, 6.07, 28.73], [-0.96, 7.76, 29.43], [-10.57, 2.08, 7.63], [-8.65, 0.43, 8.32], [-8.65, 4.95, 8.37], [-10.56, 9.77, 9.44], [-10.56, 3.83, 9.56], [-8.64, 7.6, 10.3], [-8.64, 1.31, 10.59], [-10.56, 6.25, 11.34], [-10.57, 10.8, 11.68], [-8.64, 9.02, 12.36], [-10.56, 3.47, 13.36], [-8.64, 5.22, 14.01], [-8.64, 0.68, 14.28], [-10.56, 6.98, 15.13], [-10.56, 1.95, 15.38], [-8.64, 9.27, 16.03], [-8.64, 4.24, 16.28], [-10.56, 10.54, 17.12], [-10.56, 6.0, 17.4], [-8.64, 7.75, 18.05], [-10.56, 2.14, 19.08], [-8.64, 0.39, 19.73], [-8.64, 4.93, 20.0], [-10.56, 9.85, 20.85], [-10.56, 3.66, 21.1], [-8.64, 7.56, 21.75], [-8.64, 1.37, 22.0], [-10.56, 6.29, 22.85], [-10.56, 10.83, 23.12], [-8.64, 9.08, 23.77], [-10.53, 3.48, 24.77], [-8.61, 5.29, 25.28], [-8.63, 0.73, 25.81], [-10.56, 7.05, 26.45], [-10.54, 2.09, 26.83], [-8.64, 9.49, 27.46], [-8.63, 4.33, 27.68], [-10.56, 10.69, 28.72], [-10.51, 6.04, 28.66], [-8.65, 7.76, 29.36], [-6.3, 9.33, 56.37], [-3.42, 9.32, 55.91], [-3.43, 9.32, 54.1], [-3.44, 9.33, 52.29], [-0.56, 9.33, 52.09], [-3.44, 9.33, 49.62], [-0.56, 9.32, 49.37], [-6.32, 9.32, 47.55], [-6.32, 9.32, 45.72], [-3.44, 9.33, 45.47], [-6.31, 9.33, 42.98], [-3.44, 9.32, 42.73], [-3.44, 9.32, 40.91], [-3.44, 9.32, 39.08], [-0.56, 9.33, 38.83], [-3.42, 9.34, 36.31], [-0.6, 9.26, 36.22], [-6.1, 9.31, 34.49], [-0.73, 10.16, 32.75], [-3.04, 8.87, 31.96], [-6.3, 3.72, 56.37], [-3.42, 3.71, 55.91], [-3.43, 3.71, 54.1], [-3.44, 3.72, 52.29], [-0.56, 3.72, 52.09], [-3.44, 3.72, 49.62], [-0.56, 3.71, 49.37], [-6.32, 3.72, 47.55], [-6.32, 3.71, 45.72], [-3.44, 3.72, 45.47], [-6.31, 3.72, 42.98], [-3.44, 3.71, 42.73], [-3.44, 3.72, 40.91], [-3.44, 3.71, 39.08], [-0.56, 3.72, 38.83], [-3.43, 3.72, 36.28], [-0.64, 3.69, 36.18], [-6.41, 3.92, 34.39], [-11.3, 3.5, 32.68], [-4.05, 4.13, 31.88], [-3.42, 6.52, 56.37], [-0.54, 6.51, 55.91], [-0.55, 6.52, 54.1], [-0.56, 6.52, 52.29], [-9.2, 6.52, 52.09], [-0.56, 6.52, 49.62], [-9.19, 6.52, 49.37], [-3.44, 6.52, 47.55], [-3.44, 6.52, 45.72], [-0.56, 6.52, 45.47], [-3.44, 6.52, 42.98], [-0.56, 6.52, 42.73], [-0.56, 6.52, 40.91], [-0.56, 6.52, 39.08], [-9.19, 6.52, 38.83], [-0.56, 6.52, 36.33], [-9.23, 6.44, 36.28], [-3.27, 6.46, 34.43], [-9.4, 7.32, 32.83], [-0.19, 6.04, 32.13], [-0.54, 9.33, 56.37], [-9.18, 9.32, 55.91], [-9.19, 9.32, 54.1], [-9.2, 9.33, 52.29], [-6.32, 9.33, 52.09], [-9.19, 9.33, 49.62], [-6.31, 9.32, 49.37], [-0.56, 9.32, 47.55], [-0.56, 9.32, 45.72], [-9.19, 9.33, 45.47], [-0.56, 9.33, 42.98], [-9.19, 9.32, 42.73], [-9.2, 9.32, 40.91], [-9.2, 9.32, 39.08], [-6.31, 9.33, 38.83], [-9.19, 9.34, 36.31], [-6.42, 9.32, 36.27], [-0.64, 9.54, 34.42], [-5.51, 9.23, 32.82], [-9.81, 9.71, 31.89], [-3.42, 0.91, 56.37], [-0.54, 0.9, 55.91], [-0.55, 0.91, 54.1], [-0.56, 0.91, 52.29], [-9.2, 0.91, 52.09], [-0.56, 0.91, 49.62], [-9.19, 0.91, 49.37], [-3.44, 0.91, 47.55], [-3.44, 0.91, 45.72], [-0.56, 0.91, 45.47], [-3.44, 0.91, 42.98], [-0.56, 0.91, 42.73], [-0.56, 0.91, 40.91], [-0.56, 0.91, 39.08], [-9.19, 0.91, 38.83], [-0.54, 0.91, 36.28], [-9.27, 0.89, 36.18], [-3.51, 1.12, 34.36], [-8.41, 0.78, 32.68], [-1.16, 1.28, 31.79], [-0.54, 3.72, 56.37], [-9.18, 3.71, 55.91], [-9.19, 3.71, 54.1], [-9.2, 3.72, 52.29], [-6.32, 3.72, 52.09], [-9.19, 3.72, 49.62], [-6.31, 3.71, 49.37], [-0.56, 3.72, 47.55], [-0.56, 3.71, 45.72], [-9.19, 3.72, 45.47], [-0.56, 3.72, 42.98], [-9.19, 3.71, 42.73], [-9.2, 3.72, 40.91], [-9.2, 3.71, 39.08], [-6.31, 3.72, 38.83], [-9.19, 3.71, 36.3], [-6.35, 3.67, 36.19], [-0.33, 3.59, 34.39], [-6.51, 4.46, 32.68], [-8.83, 3.19, 31.87], [-9.18, 6.52, 56.37], [-6.3, 6.51, 55.91], [-6.31, 6.52, 54.1], [-6.32, 6.52, 52.29], [-3.44, 6.52, 52.09], [-6.31, 6.52, 49.62], [-3.44, 6.52, 49.37], [-9.2, 6.52, 47.55], [-9.2, 6.52, 45.72], [-6.31, 6.52, 45.47], [-9.19, 6.52, 42.98], [-6.31, 6.52, 42.73], [-6.32, 6.52, 40.91], [-6.32, 6.52, 39.08], [-3.44, 6.52, 38.83], [-6.31, 6.52, 36.34], [-3.53, 6.52, 36.22], [-9.28, 6.72, 34.49], [-2.71, 6.33, 32.74], [-6.88, 7.01, 32.08], [-9.18, 0.91, 56.37], [-6.3, 0.9, 55.91], [-6.31, 0.91, 54.1], [-6.32, 0.91, 52.29], [-3.44, 0.91, 52.09], [-6.31, 0.91, 49.62], [-3.44, 0.91, 49.37], [-9.2, 0.91, 47.55], [-9.2, 0.91, 45.72], [-6.31, 0.91, 45.47], [-9.19, 0.91, 42.98], [-6.31, 0.91, 42.73], [-6.32, 0.91, 40.91], [-6.32, 0.91, 39.08], [-3.44, 0.91, 38.83], [-6.3, 0.93, 36.3], [-3.47, 0.87, 36.17], [-8.97, 0.85, 34.38], [-3.61, 1.67, 32.65], [-5.94, 0.36, 31.89]], "relaxed_positions_A": [[-6.73, 2.08, 7.63], [-4.81, 0.43, 8.32], [-4.81, 4.95, 8.37], [-6.72, 9.77, 9.44], [-6.73, 3.83, 9.56], [-4.8, 7.6, 10.3], [-4.8, 1.31, 10.59], [-6.72, 6.25, 11.34], [-6.73, 10.8, 11.68], [-4.8, 9.02, 12.36], [-6.72, 3.47, 13.36], [-4.8, 5.22, 14.01], [-4.8, 0.68, 14.28], [-6.72, 6.98, 15.13], [-6.72, 1.95, 15.38], [-4.8, 9.27, 16.03], [-4.8, 4.24, 16.28], [-6.72, 10.54, 17.12], [-6.72, 6.0, 17.4], [-4.8, 7.75, 18.05], [-6.72, 2.14, 19.08], [-4.8, 0.39, 19.73], [-4.8, 4.93, 20.0], [-6.72, 9.85, 20.85], [-6.72, 3.66, 21.1], [-4.8, 7.56, 21.75], [-4.8, 1.37, 22.0], [-6.72, 6.29, 22.85], [-6.72, 10.83, 23.12], [-4.8, 9.08, 23.77], [-6.65, 3.23, 24.61], [-4.59, 5.13, 25.36], [-4.8, 0.59, 25.8], [-6.64, 7.26, 26.56], [-6.74, 1.89, 26.73], [-4.99, 9.12, 27.45], [-4.92, 4.2, 27.68], [-6.8, 10.43, 28.65], [-6.81, 5.77, 28.54], [-4.72, 7.73, 29.51], [-2.89, 2.08, 7.63], [-0.97, 0.43, 8.32], [-0.97, 4.95, 8.37], [-2.88, 9.77, 9.44], [-2.89, 3.83, 9.56], [-0.96, 7.6, 10.3], [-0.96, 1.31, 10.59], [-2.88, 6.25, 11.34], [-2.89, 10.8, 11.68], [-0.97, 9.02, 12.36], [-2.88, 3.47, 13.36], [-0.96, 5.22, 14.01], [-0.96, 0.68, 14.28], [-2.88, 6.98, 15.13], [-2.88, 1.95, 15.38], [-0.96, 9.27, 16.03], [-0.96, 4.24, 16.28], [-2.88, 10.54, 17.12], [-2.88, 6.0, 17.4], [-0.96, 7.75, 18.05], [-2.88, 2.14, 19.08], [-0.96, 0.39, 19.73], [-0.96, 4.93, 20.0], [-2.88, 9.85, 20.85], [-2.88, 3.66, 21.1], [-0.96, 7.56, 21.75], [-0.96, 1.37, 22.0], [-2.88, 6.29, 22.85], [-2.88, 10.83, 23.12], [-0.96, 9.08, 23.77], [-2.87, 3.41, 24.79], [-0.75, 5.27, 25.46], [-0.98, 0.71, 25.81], [-2.86, 6.89, 26.51], [-2.9, 1.91, 26.87], [-1.08, 9.69, 27.73], [-0.91, 4.12, 27.67], [-2.66, 11.0, 29.01], [-2.82, 6.19, 28.87], [-1.08, 7.82, 29.54], [-10.57, 2.08, 7.63], [-8.65, 0.43, 8.32], [-8.65, 4.95, 8.37], [-10.56, 9.77, 9.44], [-10.56, 3.83, 9.56], [-8.64, 7.6, 10.3], [-8.64, 1.31, 10.59], [-10.56, 6.25, 11.34], [-10.57, 10.8, 11.68], [-8.64, 9.02, 12.36], [-10.56, 3.47, 13.36], [-8.64, 5.22, 14.01], [-8.64, 0.68, 14.28], [-10.56, 6.98, 15.13], [-10.56, 1.95, 15.38], [-8.64, 9.27, 16.03], [-8.64, 4.24, 16.28], [-10.56, 10.54, 17.12], [-10.56, 6.0, 17.4], [-8.64, 7.75, 18.05], [-10.56, 2.14, 19.08], [-8.64, 0.39, 19.73], [-8.64, 4.93, 20.0], [-10.56, 9.85, 20.85], [-10.56, 3.66, 21.1], [-8.64, 7.56, 21.75], [-8.64, 1.37, 22.0], [-10.56, 6.29, 22.85], [-10.56, 10.83, 23.12], [-8.64, 9.08, 23.77], [-10.4, 3.41, 24.8], [-8.39, 5.02, 24.9], [-8.68, 0.58, 25.77], [-10.53, 6.83, 26.59], [-10.51, 2.01, 26.88], [-8.76, 9.3, 27.54], [-8.71, 3.94, 28.39], [-10.54, 10.66, 28.81], [-10.48, 5.74, 28.76], [-8.76, 7.62, 29.44], [-6.28, 9.34, 56.36], [-3.4, 9.33, 55.9], [-3.41, 9.34, 54.09], [-3.42, 9.34, 52.28], [-0.54, 9.34, 52.08], [-3.41, 9.34, 49.61], [-0.53, 9.34, 49.36], [-6.29, 9.34, 47.54], [-6.29, 9.33, 45.71], [-3.41, 9.34, 45.46], [-6.29, 9.34, 42.97], [-3.41, 9.34, 42.72], [-3.41, 9.34, 40.9], [-3.41, 9.33, 39.07], [-0.53, 9.34, 38.82], [-3.41, 9.35, 36.28], [-0.56, 9.26, 36.22], [-6.15, 9.35, 34.44], [-0.64, 10.04, 32.72], [-3.08, 9.03, 31.96], [-6.28, 3.73, 56.36], [-3.4, 3.72, 55.9], [-3.41, 3.73, 54.09], [-3.42, 3.73, 52.28], [-0.54, 3.73, 52.08], [-3.41, 3.73, 49.61], [-0.53, 3.73, 49.36], [-6.29, 3.73, 47.54], [-6.29, 3.72, 45.71], [-3.41, 3.73, 45.46], [-6.29, 3.73, 42.97], [-3.41, 3.73, 42.72], [-3.41, 3.73, 40.9], [-3.41, 3.72, 39.07], [-0.53, 3.73, 38.82], [-3.4, 3.72, 36.26], [-0.59, 3.7, 36.15], [-6.36, 3.88, 34.32], [-11.43, 3.57, 32.6], [-3.99, 4.04, 31.8], [-3.4, 6.53, 56.36], [-0.52, 6.53, 55.9], [-0.53, 6.53, 54.09], [-0.54, 6.53, 52.28], [-9.17, 6.53, 52.08], [-0.53, 6.53, 49.61], [-9.17, 6.53, 49.36], [-3.41, 6.53, 47.54], [-3.41, 6.53, 45.71], [-0.53, 6.53, 45.46], [-3.41, 6.53, 42.97], [-0.53, 6.53, 42.72], [-0.54, 6.53, 40.9], [-0.54, 6.53, 39.07], [-9.17, 6.53, 38.82], [-0.54, 6.52, 36.32], [-9.19, 6.46, 36.27], [-3.31, 6.48, 34.34], [-9.31, 7.19, 32.77], [-0.25, 6.16, 32.14], [-0.52, 9.34, 56.36], [-9.15, 9.33, 55.9], [-9.17, 9.34, 54.09], [-9.18, 9.34, 52.28], [-6.29, 9.34, 52.08], [-9.17, 9.34, 49.61], [-6.29, 9.34, 49.36], [-0.54, 9.34, 47.54], [-0.54, 9.33, 45.71], [-9.17, 9.34, 45.46], [-0.53, 9.34, 42.97], [-9.17, 9.34, 42.72], [-9.17, 9.34, 40.9], [-9.17, 9.33, 39.07], [-6.29, 9.34, 38.82], [-9.16, 9.35, 36.29], [-6.37, 9.34, 36.25], [-0.57, 9.49, 34.41], [-5.65, 9.3, 32.73], [-9.7, 9.68, 31.89], [-3.4, 0.92, 56.36], [-0.52, 0.92, 55.9], [-0.53, 0.92, 54.09], [-0.54, 0.92, 52.28], [-9.17, 0.92, 52.08], [-0.53, 0.92, 49.61], [-9.17, 0.92, 49.36], [-3.41, 0.92, 47.54], [-3.41, 0.92, 45.71], [-0.53, 0.92, 45.46], [-3.41, 0.92, 42.97], [-0.53, 0.92, 42.72], [-0.54, 0.92, 40.9], [-0.54, 0.92, 39.07], [-9.17, 0.92, 38.82], [-0.53, 0.92, 36.26], [-9.22, 0.91, 36.15], [-3.48, 1.08, 34.3], [-8.5, 0.83, 32.61], [-1.09, 1.22, 31.74], [-0.52, 3.73, 56.36], [-9.15, 3.72, 55.9], [-9.17, 3.73, 54.09], [-9.18, 3.73, 52.28], [-6.29, 3.73, 52.08], [-9.17, 3.73, 49.61], [-6.29, 3.73, 49.36], [-0.54, 3.73, 47.54], [-0.54, 3.72, 45.71], [-9.17, 3.73, 45.46], [-0.53, 3.73, 42.97], [-9.17, 3.73, 42.72], [-9.17, 3.73, 40.9], [-9.17, 3.72, 39.07], [-6.29, 3.73, 38.82], [-9.17, 3.72, 36.28], [-6.31, 3.7, 36.15], [-0.38, 3.63, 34.33], [-6.44, 4.32, 32.58], [-8.88, 3.29, 31.84], [-9.16, 6.53, 56.36], [-6.27, 6.53, 55.9], [-6.29, 6.53, 54.09], [-6.3, 6.53, 52.28], [-3.42, 6.53, 52.08], [-6.29, 6.53, 49.61], [-3.41, 6.53, 49.36], [-9.17, 6.53, 47.54], [-9.17, 6.53, 45.71], [-6.29, 6.53, 45.46], [-9.17, 6.53, 42.97], [-6.29, 6.53, 42.72], [-6.29, 6.53, 40.9], [-6.29, 6.53, 39.07], [-3.41, 6.53, 38.82], [-6.28, 6.53, 36.31], [-3.47, 6.53, 36.17], [-9.22, 6.66, 34.46], [-2.87, 6.4, 32.61], [-6.77, 6.95, 32.03], [-9.16, 0.92, 56.36], [-6.27, 0.92, 55.9], [-6.29, 0.92, 54.09], [-6.3, 0.92, 52.28], [-3.42, 0.92, 52.08], [-6.29, 0.92, 49.61], [-3.41, 0.92, 49.36], [-9.17, 0.92, 47.54], [-9.17, 0.92, 45.71], [-6.29, 0.92, 45.46], [-9.17, 0.92, 42.97], [-6.29, 0.92, 42.72], [-6.29, 0.92, 40.9], [-6.29, 0.92, 39.07], [-3.41, 0.92, 38.82], [-6.28, 0.95, 36.27], [-3.44, 0.89, 36.13], [-8.99, 0.89, 34.33], [-3.56, 1.53, 32.56], [-6.01, 0.43, 31.79]], "largest_force_eV_per_A": 0.143}, "notes_on_the_results": {"warnings": ["Alone, the slab of Ba₂ZnN₂ has states deep in its gap, as a face that isn't fully reconstructed does. Its bare levels, the dipole and the work may therefore be far from a real surface's.", "In r²SCAN's narrower gaps the two crystals' bands overlap, so charge that passes between them may make the offsets too small.", "Relaxation hadn't settled in the joined cell (0.14 eV/Å)."]}, "run_times": ["structure search with the learned potential PET-MAD and D3 (280 atoms): 880 s on 16 vCPUs (AMD EPYC).", "r²SCAN+rVV10 potentials and edges of a bulk crystal in our DFT code, 2 runs (5 to 20 atoms): 5 to 6 s each on 16 vCPUs (AMD EPYC).", "HSE06 band edges of a bulk crystal in our DFT code, 2 runs (5 to 20 atoms): 9 to 18 s each on 16 vCPUs (AMD EPYC, Intel Xeon).", "r²SCAN+rVV10 relaxation of a slab in our DFT code, 3 runs (280 atoms): 3,966 to 4,083 s each on 60 vCPUs (AMD EPYC).", "r²SCAN+rVV10 single point of a slab in our DFT code (280 atoms): 1,770 s on 60 vCPUs (Intel Xeon).", "r²SCAN+rVV10 relaxation of a slab in our DFT code (120 atoms): 101 s on 16 vCPUs (AMD EPYC).", "r²SCAN+rVV10 single point of a slab in our DFT code (120 atoms): 70 s on 16 vCPUs (Intel Xeon).", "r²SCAN+rVV10 relaxation of a slab in our DFT code (160 atoms): 4,315 s on 16 vCPUs (Intel Xeon).", "r²SCAN+rVV10 single point of a slab in our DFT code (160 atoms): 745 s on 16 vCPUs (AMD EPYC)."]}